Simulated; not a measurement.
{"formula": "RbAgCmTe3", "space_group": "Cmcm", "property": "orbital make-up of the electronic states", "method": {"name": "r²SCAN+rVV10, with Löwdin's projections of the states", "program": "our DFT code", "known_error": "In our tests on 61 crystals, our DFT code and VASP agreed within 0.05 eV on a centre and 1 point on a share nine times in ten, but another choice of orbitals often changes a share by 10 to 60% of itself, and typically moves a centre by 0.1 eV, or by 0.3 for an early metal's d and 0.7 for a metal's p."}, "notes": ["Our DFT code projects the states on free atoms' orbitals, made orthogonal by Löwdin's method, and our own script averages over energy, so counts and shares are approximate.", "A shell's centre is the mean energy of the middle 80% of its filled states, over all its element's atoms, and its marks are the means around their 10% and 90% points. Its count includes its share of the bonds, so a formally empty shell has one too.", "Energies are from the Fermi level, and states are counted down to −12 eV, or −17 for Rb 4p, Cm 6d, Te 5s and Te 5p. A shell may have gaps between its marks, so its centre is a mean and needn't be a level. Weight in a distant band can pull a mark far out, and the centre too.", "In reality the 5f states of Cm are much changed by spin–orbit coupling and by correlation, which are left out, so their figures are only a rough guide.", "Densities of states are of both spins, and are converged to about 5%, except beside narrow peaks and in dips. Those at the Fermi level are averaged over about 0.1 eV, so beside a steep edge they take in its tail.", "The empty d shell of Rb isn't projected on, though those of Ca, Sr and Ba are. So the other atoms' figures take in part of that weight, and can read up to about a fifth higher than they would beside one of those three.", "The rest of the states lies in shells that aren't named, such as most elements' outer s, or in no orbital, as between the atoms. Most metals' empty p shells aren't projected on, so their neighbours' counts and shares take in part of that weight.", "The d shell of Cm is wide enough to take in part of the neighbours' states, so its weight in the filled states and at the Fermi level can be too high.", "These states are calculated without spin–orbit coupling, which would split Rb 4p and Te 5p.", "The remaining notes are on the crystal's structure and ground state.", "Nearly all the compounds of Cm from which the hull is built are copies of like elements' compounds, so a missing competing phase is likelier than usual."], "caution": "The crystal's structure or ground state is in some doubt; see the notes after the results.", "structure": {"cell": {"a": 4.406, "b": 15.754, "c": 11.682}, "sites": [["Rb", "4c", 0, 0.2509, 0.25], ["Ag", "4c", 0, 0.5439, 0.25], ["Cm", "4a", 0, 0, 0], ["Te", "4c", 0, 0.9343, 0.25], ["Te", "8f", 0, 0.3649, 0.5475]], "relaxed_in": "r²SCAN+rVV10", "starting_structure": "a guess, made by putting other elements into a known structure and scaling its cell"}, "values": {"filled_shells": {"Rb 4p": {"electrons_per_atom": 6.0, "centre_eV": -10.85, "lower_mark_eV": -11.1, "upper_mark_eV": -10.3}, "Ag 4d": {"electrons_per_atom": 9.8, "centre_eV": -3.99, "lower_mark_eV": -4.3, "upper_mark_eV": -2.4}, "Cm 6d": {"electrons_per_atom": 2.1, "centre_eV": null, "lower_mark_eV": null, "upper_mark_eV": -0.7}, "Cm 5f": {"electrons_per_atom": 7.1, "centre_eV": -2.95, "lower_mark_eV": -3.1, "upper_mark_eV": -2.6}, "Te 5s": {"electrons_per_atom": 1.8, "centre_eV": -10.25, "lower_mark_eV": -11.0, "upper_mark_eV": -8.3}, "Te 5p": {"electrons_per_atom": 4.6, "centre_eV": -1.62, "lower_mark_eV": -3.7, "upper_mark_eV": -0.3}}, "states_at_the_fermi_level_per_eV_per_atom": 0.55, "mean_states_per_eV_per_atom_in_ranges_from_the_fermi_level": {"−1.5 to 0 eV": 1.01, "−0.3 to 0 eV": 0.85, "0 to 0.3 eV": 0.39, "0 to 1.5 eV": 0.11}, "shares_at_the_fermi_level_percent": {"Te 5p": 80, "Ag 4d": 8, "Cm 5f": 4, "Cm 6d": 4, "the rest": 3}, "states_at_the_fermi_level_per_eV_per_atom_of_its_element": {"Ag 4d": 0.26, "Cm 6d": 0.14, "Cm 5f": 0.14, "Te 5s": 0.005, "Te 5p": 0.88}}, "ground_state": {"method": "r²SCAN+rVV10", "program": "our DFT code", "energy_above_hull_meV_per_atom": 58, "magnetic_order": "antiferromagnetic", "kind_of_order_is_decided_in_this_method": false}, "notes_on_the_results": {"notes": ["Part of Cm 6d lies far down, among the s bands, which pull its lower mark down to −10.0 eV, and can pull its centre too, which comes out at −2.75 eV, so neither is given as a value.", "Within 1.5 eV of the Fermi level the density of states, per eV and atom and averaged over about 0.1 eV, is highest (1.24) at −1.25 eV. It stays above half of that from −2.18 to −0.03 eV, which reaches beyond those 1.5 eV. Within 1.5 eV of the Fermi level it is lowest (0.000) at +1.45 eV.", "The remaining notes are on the crystal's structure and ground state.", "The magnetic order is undecided, since the lowest states are too close to rank with confidence.", "r²SCAN+rVV10 can choose the wrong magnetic order in a metal."]}, "run_times": {"this_property": ["Our DFT code, r²SCAN+rVV10 single point with density of states (24 atoms, 72 k-points, 450-point k-mesh for the density of states, spin-polarised): 24 min on 16 vCPUs (Intel Xeon)."]}}